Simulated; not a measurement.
{"material": "R32 Ga₇Te₁₀(01-12) on P4/nmm LaOF(100)", "family": "junctions of semiconductors and insulators", "design": {"substrate": "LaOF", "film": "Ga7Te10", "fit": 1}, "method": "One abrupt interface between two stoichiometric slabs in vacuum, at 0 K, with the film strained to the substrate. Indices are on the axes of each space group's standard setting. Each crystal was relaxed beforehand in r²SCAN+rVV10 in VASP. The learned potential PET-MAD ranked its faces and endings, and with D3 chose the arrangement, and but for magnetic metals and some other magnets set the film's thinning and inner displacements and each slab's far face, which DFT holds as they are. r²SCAN+rVV10 in our DFT code (PAW, 480 eV, dipole correction) relaxed up to 6 Å on each side of the interface, and the same atoms of each slab alone, for up to three pairs of endings. The values are those of the pair with the highest work of separation less the cost of its two cuts, which is the potential's less what the bare slabs gain in DFT. Band edges are those of the unstrained bulk crystals in HSE06, plus any spin–orbit shift from r²SCAN in VASP, lined up by the atoms' potentials in each slab's middle, and followed to the interface along any field there.", "check_against_measurements": {"summary": "The valence offsets were compared with published measurements on 103 pairs, whatever face was measured, and the conduction offsets on 40, many of them derived from measured gaps. They were 0.91 and 0.93 eV off (root mean square). Half of the valence offsets were within 0.38 eV, but 19 missed by over 1 eV, and the worst by 3.9 eV. Sorted afterwards, those with a face that is said to be made neutral by a partly filled plane, or with a warning of a field, did no better than predicting no change, and those with a gap of over 6 eV were about 1.2 eV off. The work and the dipole are unchecked. About a fifth of the library was added after this comparison: most of its magnets, ordered alloys and semimetals, every crystal of over 24 atoms, and those with Pr, Nd or a noble gas.", "properties": {"valence offset": {"bar": "missed, with a mean error in a change of 0.92 eV, against a bar of 0.35 and 1.76 for predicting no change", "least_change_taken_as_resolved": "0.95 eV"}, "conduction offset": {"bar": "missed, with a mean error in a change of 0.70 eV, against a bar of 0.35 and 1.42 for predicting no change", "least_change_taken_as_resolved": "0.95 eV"}}}, "warnings": ["Only those faces of Ga₇Te₁₀ that have small cells were tried, so it may have one of lower energy.", "Nothing tests how far the two crystals would react in time, or whether this interface could be grown. Other faces, endings or oxygen contents can give very different values."], "caution": "Some of these results are doubtful; see the notes after them.", "substrate": {"formula": "LaOF", "space_group": "P4/nmm", "lattice_lengths_A": [4.059, 4.059, 5.797], "face": "(100)", "cells_in_the_ending": 1, "outer_planes_before_relaxing": "LaOF, LaOF at 2.0 Å", "on_the_relaxed_bare_face": "each element's outermost atom lies at a depth of 0.0 Å for O, 0.1 Å for F and 0.1 Å for La", "hse06_gap_eV": 6.39, "r2scan_rvv10_gap_without_spin_orbit_coupling_eV": 5.02, "spin_orbit_coupling_included": true, "bare_ionisation_energy_eV": 5.82, "bare_electron_affinity_eV": -0.57}, "film": {"formula": "Ga7Te10", "space_group": "R32", "lattice_lengths_A": [14.383, 14.383, 17.891], "face": "(01-12)", "cells_in_the_ending": 1, "outer_planes_before_relaxing": "Te, Ga₂Te at 0.7 Å, GaTe at 1.1 Å, Te₂ at 1.6 Å (the cut goes through a plane of Te₂, and leaves it partly filled, with Te)", "on_the_relaxed_bare_face": "each element's outermost atom lies at a depth of 0.0 Å for Te and 0.5 Å for Ga", "note": "The lattice lengths are the unstrained crystal's, and the bare levels the strained film's.", "hse06_gap_eV": 1.49, "r2scan_rvv10_gap_without_spin_orbit_coupling_eV": 1.15, "spin_orbit_coupling_included": true, "bare_ionisation_energy_eV": 5.3, "bare_electron_affinity_eV": 3.81}, "fit": "1 cell of Ga₇Te₁₀(01-12) on 6 of LaOF(100), with [01-1-1] along [021], in 141.2 Å² and 298 atoms; the film is strained by −1.4% and −2.6% in the plane and +1.3% along its normal", "values": {"valence_offset_eV": 2.17, "conduction_offset_eV": -2.74, "work_of_separation_J_per_m2": 0.58, "shortest_distance_across_A": 1.8, "interface_dipole_eV": 1.65, "alignment": "straddling (type I), with the lower conduction edge in Ga₇Te₁₀ and the higher valence edge in Ga₇Te₁₀"}, "standard_errors": {"valence_offset_eV": 0.13, "conduction_offset_eV": 0.13, "interface_dipole_eV": 0.13}, "definitions": {"valence_offset_eV": "The film's valence edge less the substrate's.", "conduction_offset_eV": "The film's conduction edge less the substrate's.", "work_of_separation_J_per_m2": "The energy to part the interface into two relaxed slabs, with the film still strained.", "shortest_distance_across_A": "The shortest distance between an atom of the substrate and one of the film.", "interface_dipole_eV": "How far joining raises the film's levels against the substrate's, from where a common vacuum level puts them.", "standard_errors": "Rough allowances for tied endings, a field in a slab, charge in r²SCAN's bands or a semimetal's gap on the k-mesh. They aren't statistical, and leave out the method's own error."}, "search": ["the learned potential PET-MAD, with D3's dispersion, relaxed 32 placings, and has a work of separation of 0.58 J/m² for this one", "LaOF ends, before relaxing and in one cell of its face, in LaOF, LaOF at 2.0 Å", "Ga₇Te₁₀ ends, before relaxing and in one cell of its face, in Te, Ga₂Te at 0.7 Å, GaTe at 1.1 Å, Te₂ at 1.6 Å (the cut goes through a plane of Te₂, and leaves it partly filled, with Te)", "Ga₇Te₁₀ is chiral, and the search may have laid it in either hand"], "other_endings": [], "bonding": "shortest distance across 1.80 Å (Ga–O, the film's atom first); contacts within 1.17 times their covalent radii and 0.7 Å of both atoms' shortest: Ga–O 0.7 per nm² at 1.80 Å, Ga–F 0.7 per nm² at 1.96 Å, Te–La 5.0 per nm² at 3.31–3.85 Å, Ga–La 0.7 per nm² at 3.83 Å", "structure": {"cell_A": [[8.117, 5.797, 0.0], [-8.117, 11.594, 0.0], [0.0, 0.0, 60.48]], "symbols": "La O F La O F La O F La O F La O F La O F La O F La O F La O F La O F La O F La O F La O F La O F La O F La O F La O F La O F La O F La O F La O F La O F La O F La O F La O F La O F La O F La O F La O F La O F La O F La O F La O F La O F La O F La O F La O F La O F La O F La O F La O F La O F La O F La O F La O F La O F La O F La O F La O F La O F La O F La O F La O F La O F Te Ga Ga Te Ga Te Te Te Te Ga Te Te Te Ga Te Ga Ga Ga Ga Te Ga Te Te Te Ga Te Te Te Te Ga Te Ga Ga Te Te Ga Ga Te Ga Te Te Te Te Ga Te Te Te Ga Te Ga Ga Ga Ga Te Ga Te Te Te Ga Te Te Te Te Ga Te Ga Ga Te Te Ga Ga Te Ga Te Te Te Te Ga Te Te Te Ga Te Ga Ga Ga Ga Te Ga Te Te Te Ga Te Te Te Te Ga Te Ga Ga Te Te Ga Ga Te Ga Te Te Te Te Ga Te Te Te Ga Te Ga Ga Ga Ga Te Ga Te Te Te Ga Te Te Te Te Ga Te Ga Ga Te", "substrate_atoms": 162, "positions_from_the_learned_potential_A": [[-2.03, 7.09, 6.86], [-4.05, 5.92, 6.77], [-4.05, 8.69, 6.85], [-4.06, 10.37, 8.7], [-2.03, 5.85, 8.77], [-2.03, 8.71, 8.79], [-2.03, 7.05, 10.86], [4.06, 11.59, 10.82], [-4.06, 8.7, 10.83], [-4.06, 10.34, 12.86], [-2.03, 5.8, 12.86], [-2.03, 8.7, 12.86], [-2.03, 7.05, 14.89], [-4.06, 5.8, 14.89], [-4.06, 8.7, 14.89], [-4.06, 10.34, 16.92], [-2.03, 5.8, 16.92], [-2.03, 8.7, 16.92], [-2.04, 7.04, 18.95], [4.04, 11.57, 18.98], [-4.01, 8.69, 18.9], [-4.02, 10.37, 20.97], [-2.02, 5.79, 20.97], [-1.95, 8.68, 20.95], [-1.98, 7.05, 22.94], [-4.02, 5.91, 22.91], [-3.97, 8.64, 22.66], [-2.03, 12.89, 6.86], [-4.05, 11.72, 6.77], [-4.05, 14.48, 6.85], [4.06, 4.57, 8.7], [-2.03, 11.65, 8.77], [-2.03, 14.51, 8.79], [-2.03, 12.84, 10.86], [-4.06, 11.59, 10.82], [4.06, 2.9, 10.83], [4.06, 4.54, 12.86], [-2.03, 11.59, 12.86], [-2.03, 14.49, 12.86], [-2.03, 12.85, 14.89], [-4.06, 11.59, 14.89], [4.06, 2.9, 14.89], [4.06, 4.54, 16.92], [-2.03, 11.59, 16.92], [-2.03, 14.49, 16.92], [-1.99, 12.85, 18.94], [-4.03, 11.62, 18.93], [4.01, 2.9, 18.92], [4.02, 4.55, 21.02], [-1.96, 11.63, 21.01], [-2.19, 14.52, 20.9], [-2.17, 12.94, 22.9], [-4.04, 11.67, 22.9], [-4.11, 14.43, 22.83], [-6.09, 12.89, 6.86], [0.0, 0.12, 6.77], [0.01, 2.89, 6.85], [-0.0, 4.57, 8.7], [-6.09, 11.65, 8.77], [2.03, 2.91, 8.79], [-6.09, 12.84, 10.86], [-0.0, 17.38, 10.82], [0.0, 2.9, 10.83], [0.0, 4.54, 12.86], [-6.09, 11.59, 12.86], [2.03, 2.9, 12.86], [-6.09, 12.85, 14.89], [0.0, 0.0, 14.89], [-0.0, 2.9, 14.89], [0.0, 4.54, 16.92], [-6.09, 11.59, 16.92], [2.03, 2.9, 16.92], [-6.09, 12.85, 18.95], [-0.01, 17.38, 18.95], [-0.01, 2.89, 18.95], [0.0, 4.57, 21.05], [-6.07, 11.59, 20.96], [1.93, 2.85, 21.05], [-6.04, 12.78, 22.99], [-0.02, 0.13, 22.87], [0.05, 2.99, 23.31], [2.03, 7.09, 6.86], [0.0, 5.92, 6.77], [0.01, 8.69, 6.85], [-0.0, 10.37, 8.7], [2.03, 5.85, 8.77], [2.03, 8.71, 8.79], [2.03, 7.05, 10.86], [-0.0, 5.79, 10.82], [0.0, 8.7, 10.83], [-0.0, 10.34, 12.86], [2.03, 5.8, 12.86], [2.03, 8.7, 12.86], [2.03, 7.05, 14.89], [-0.0, 5.8, 14.89], [0.0, 8.7, 14.89], [-0.0, 10.34, 16.92], [2.03, 5.8, 16.92], [2.03, 8.7, 16.92], [2.02, 7.05, 18.96], [0.01, 5.79, 18.96], [0.01, 8.7, 18.97], [-0.0, 10.32, 21.11], [2.01, 5.83, 21.01], [2.01, 8.67, 21.0], [2.03, 6.99, 23.04], [-0.01, 5.88, 22.96], [0.04, 8.61, 22.94], [2.03, 12.89, 6.86], [0.0, 11.72, 6.77], [0.01, 14.48, 6.85], [-0.0, 16.17, 8.7], [2.03, 11.65, 8.77], [-6.09, 8.71, 8.79], [2.03, 12.84, 10.86], [-0.0, 11.59, 10.82], [0.0, 14.49, 10.83], [0.0, 16.14, 12.86], [2.03, 11.59, 12.86], [2.03, 14.49, 12.86], [2.03, 12.85, 14.89], [-0.0, 11.59, 14.89], [0.0, 14.49, 14.89], [0.0, 16.14, 16.92], [2.03, 11.59, 16.92], [2.03, 14.49, 16.92], [2.02, 12.82, 18.94], [0.01, 11.56, 18.96], [0.0, 14.48, 18.91], [-0.01, 16.15, 21.01], [1.98, 11.57, 21.04], [-5.93, 8.72, 20.84], [2.25, 12.97, 22.82], [-0.21, 11.5, 23.39], [0.01, 13.87, 22.01], [6.09, 7.09, 6.86], [4.06, 5.92, 6.77], [4.07, 8.69, 6.85], [4.06, 10.37, 8.7], [6.09, 5.85, 8.77], [-2.03, 2.91, 8.79], [6.09, 7.05, 10.86], [4.06, 5.79, 10.82], [4.06, 8.7, 10.83], [4.06, 10.34, 12.86], [6.09, 5.8, 12.86], [6.09, 8.7, 12.86], [6.09, 7.05, 14.89], [4.06, 5.8, 14.89], [4.06, 8.7, 14.89], [4.06, 10.34, 16.92], [6.09, 5.8, 16.92], [6.09, 8.7, 16.92], [6.08, 7.04, 18.95], [4.04, 5.8, 18.94], [4.08, 8.69, 18.97], [4.07, 10.31, 21.08], [6.05, 5.8, 20.96], [-1.97, 2.86, 21.08], [5.99, 6.99, 22.98], [4.07, 5.86, 22.94], [4.01, 8.61, 22.9], [-4.04, 13.25, 53.71], [2.2, 5.03, 52.83], [1.47, 13.69, 53.05], [1.93, 7.56, 53.17], [-0.49, 8.01, 52.28], [4.71, 4.21, 52.79], [-1.13, 10.36, 52.82], [3.09, 11.22, 52.37], [0.39, 3.39, 52.49], [-6.04, 13.06, 51.99], [0.28, 16.99, 51.63], [-4.47, 9.26, 51.41], [5.29, 7.96, 51.34], [0.8, 11.03, 51.16], [-1.4, 6.32, 50.58], [2.89, 7.65, 50.54], [-4.03, 6.87, 50.42], [4.19, 3.86, 50.16], [1.47, 15.17, 50.05], [-4.37, 12.91, 49.91], [6.9, 6.66, 49.79], [-0.27, 13.27, 50.32], [2.18, 5.39, 49.32], [1.48, 9.36, 49.17], [-0.73, 7.97, 48.56], [-2.22, 10.13, 48.53], [6.0, 4.58, 48.43], [0.11, 2.46, 48.13], [3.56, 12.2, 47.92], [-5.76, 12.74, 47.67], [-6.44, 10.17, 47.53], [3.92, 5.81, 47.3], [-4.18, 8.84, 47.27], [-0.38, 6.29, 46.66], [4.27, 8.25, 46.65], [-1.49, 10.74, 46.05], [6.7, 7.81, 46.01], [-1.98, 13.32, 45.79], [-4.62, 13.52, 45.64], [0.92, 10.25, 45.39], [3.01, 4.51, 45.18], [7.19, 5.44, 44.88], [-3.33, 9.28, 44.78], [-1.83, 7.1, 44.68], [4.29, 11.23, 44.18], [-0.43, 3.48, 44.01], [1.32, 14.25, 43.62], [4.92, 5.36, 43.55], [-5.3, 12.28, 43.36], [-1.08, 13.43, 43.29], [0.25, 1.11, 43.0], [0.26, 9.79, 42.96], [5.43, 9.39, 42.66], [-0.19, 7.22, 42.58], [2.83, 12.57, 42.4], [3.86, 7.38, 42.34], [-1.74, 11.25, 41.96], [-2.43, 15.13, 41.78], [-4.65, 13.8, 41.26], [1.93, 4.35, 41.17], [2.02, 10.44, 41.07], [-3.87, 8.32, 40.77], [-0.41, 0.66, 40.56], [-1.62, 7.0, 40.31], [-2.29, 4.43, 40.17], [-0.05, 11.66, 39.94], [-0.04, 3.1, 39.91], [-4.35, 12.15, 39.3], [0.29, 14.11, 39.29], [2.65, 5.0, 38.69], [-5.39, 7.87, 38.65], [2.16, 7.58, 38.43], [-0.48, 7.79, 38.28], [5.07, 4.51, 38.03], [-0.97, 10.36, 37.83], [3.22, 11.3, 37.52], [0.81, 3.54, 37.43], [-5.8, 12.96, 37.33], [-7.8, 11.3, 36.82], [-4.4, 9.34, 36.65], [5.46, 8.52, 36.26], [0.94, 11.22, 36.19], [-1.15, 6.54, 36.0], [3.06, 7.69, 35.93], [-3.72, 6.96, 35.64], [4.4, 4.05, 35.6], [1.45, 15.24, 35.3], [-4.17, 13.08, 35.22], [6.97, 6.83, 35.04], [-0.11, 13.23, 34.98], [2.4, 5.51, 34.6], [1.72, 9.4, 34.42], [-0.51, 8.06, 33.9], [-2.04, 10.2, 33.81], [6.16, 4.7, 33.71], [0.28, 2.58, 33.41], [-4.39, 6.52, 33.2], [-5.59, 12.86, 32.95], [-6.27, 10.29, 32.81], [4.09, 5.93, 32.58], [-4.01, 8.96, 32.55], [-0.21, 6.41, 31.94], [4.44, 8.37, 31.93], [-1.33, 10.86, 31.33], [-1.25, 2.13, 31.29], [-1.81, 13.44, 31.07], [-4.45, 13.64, 30.92], [1.09, 10.37, 30.67], [3.18, 4.63, 30.47], [7.31, 5.58, 30.15], [-3.16, 9.41, 30.06], [-1.6, 7.29, 30.03], [-3.59, 5.74, 29.11], [-0.25, 3.62, 29.3], [1.51, 14.16, 29.1], [5.03, 5.46, 28.79], [-5.05, 12.42, 28.66], [-0.96, 13.63, 28.54], [0.54, 1.25, 28.39], [0.46, 10.01, 28.18], [5.57, 9.33, 28.04], [0.08, 7.37, 27.93], [2.28, 13.41, 26.79], [3.99, 7.42, 27.47], [-1.62, 11.39, 27.21], [-2.35, 15.28, 27.07], [-4.48, 13.69, 26.1], [2.26, 4.58, 25.84], [2.21, 10.69, 26.23], [-3.62, 8.6, 25.85], [0.0, 0.84, 25.9], [-2.29, 6.76, 26.97], [-2.21, 4.5, 25.51], [0.06, 11.81, 25.15], [0.15, 3.4, 25.25], [0.51, 14.45, 25.15]], "relaxed_positions_A": [[-2.03, 7.09, 6.86], [-4.05, 5.92, 6.77], [-4.05, 8.69, 6.85], [-4.06, 10.37, 8.7], [-2.03, 5.85, 8.77], [-2.03, 8.71, 8.79], [-2.03, 7.05, 10.86], [4.06, 11.59, 10.82], [-4.06, 8.7, 10.83], [-4.06, 10.34, 12.86], [-2.03, 5.8, 12.86], [-2.03, 8.7, 12.86], [-2.03, 7.05, 14.89], [-4.06, 5.8, 14.89], [-4.06, 8.7, 14.89], [-4.06, 10.34, 16.92], [-2.03, 5.8, 16.92], [-2.03, 8.7, 16.92], [-2.03, 7.04, 18.94], [4.04, 11.58, 18.97], [-4.02, 8.69, 18.9], [-4.02, 10.36, 20.97], [-2.02, 5.8, 20.98], [-1.96, 8.69, 20.93], [-1.98, 7.06, 22.9], [-4.03, 5.92, 22.93], [-3.98, 8.63, 22.67], [-2.03, 12.89, 6.86], [-4.05, 11.72, 6.77], [-4.05, 14.48, 6.85], [4.06, 4.57, 8.7], [-2.03, 11.65, 8.77], [-2.03, 14.51, 8.79], [-2.03, 12.84, 10.86], [-4.06, 11.59, 10.82], [4.06, 2.9, 10.83], [4.06, 4.54, 12.86], [-2.03, 11.59, 12.86], [-2.03, 14.49, 12.86], [-2.03, 12.85, 14.89], [-4.06, 11.59, 14.89], [4.06, 2.9, 14.89], [4.06, 4.54, 16.92], [-2.03, 11.59, 16.92], [-2.03, 14.49, 16.92], [-2.0, 12.86, 18.93], [-4.03, 11.62, 18.94], [4.0, 2.9, 18.93], [4.02, 4.54, 21.02], [-1.96, 11.63, 21.02], [-2.19, 14.5, 20.89], [-2.16, 12.93, 22.86], [-4.04, 11.68, 22.94], [-4.1, 14.43, 22.87], [-6.09, 12.89, 6.86], [0.0, 0.12, 6.77], [0.01, 2.89, 6.85], [-0.0, 4.57, 8.7], [-6.09, 11.65, 8.77], [2.03, 2.91, 8.79], [-6.09, 12.84, 10.86], [-0.0, 17.38, 10.82], [0.0, 2.9, 10.83], [0.0, 4.54, 12.86], [-6.09, 11.59, 12.86], [2.03, 2.9, 12.86], [-6.09, 12.85, 14.89], [0.0, 0.0, 14.89], [0.0, 2.9, 14.89], [0.0, 4.54, 16.92], [-6.09, 11.59, 16.92], [2.03, 2.9, 16.92], [-6.09, 12.86, 18.94], [-0.0, 17.39, 18.95], [-0.01, 2.9, 18.95], [-0.0, 4.56, 21.04], [-6.07, 11.59, 20.97], [1.93, 2.85, 21.05], [-6.05, 12.77, 22.94], [-0.02, 0.13, 22.87], [0.04, 3.0, 23.32], [2.03, 7.09, 6.86], [0.0, 5.92, 6.77], [0.01, 8.69, 6.85], [-0.0, 10.37, 8.7], [2.03, 5.85, 8.77], [2.03, 8.71, 8.79], [2.03, 7.05, 10.86], [-0.0, 5.79, 10.82], [0.0, 8.7, 10.83], [0.0, 10.34, 12.86], [2.03, 5.8, 12.86], [2.03, 8.7, 12.86], [2.03, 7.05, 14.89], [0.0, 5.8, 14.89], [0.0, 8.7, 14.89], [0.0, 10.34, 16.92], [2.03, 5.8, 16.92], [2.03, 8.7, 16.92], [2.03, 7.06, 18.94], [0.0, 5.79, 18.96], [0.01, 8.71, 18.98], [0.01, 10.31, 21.07], [2.01, 5.82, 21.0], [2.02, 8.68, 20.98], [2.03, 7.0, 22.97], [-0.01, 5.87, 22.99], [0.04, 8.62, 22.91], [2.03, 12.89, 6.86], [0.0, 11.72, 6.77], [0.01, 14.48, 6.85], [-0.0, 16.17, 8.7], [2.03, 11.65, 8.77], [-6.09, 8.71, 8.79], [2.03, 12.84, 10.86], [-0.0, 11.59, 10.82], [0.0, 14.49, 10.83], [0.0, 16.14, 12.86], [2.03, 11.59, 12.86], [2.03, 14.49, 12.86], [2.03, 12.85, 14.89], [0.0, 11.59, 14.89], [0.0, 14.49, 14.89], [0.0, 16.14, 16.92], [2.03, 11.59, 16.92], [2.03, 14.49, 16.92], [2.02, 12.83, 18.93], [0.01, 11.56, 18.97], [0.0, 14.49, 18.91], [-0.01, 16.14, 20.99], [1.99, 11.57, 21.04], [-5.94, 8.71, 20.85], [2.24, 12.97, 22.81], [-0.18, 11.51, 23.42], [-0.0, 13.92, 22.05], [6.09, 7.09, 6.86], [4.06, 5.92, 6.77], [4.07, 8.69, 6.85], [4.06, 10.37, 8.7], [6.09, 5.85, 8.77], [-2.03, 2.91, 8.79], [6.09, 7.05, 10.86], [4.06, 5.79, 10.82], [4.06, 8.7, 10.83], [4.06, 10.34, 12.86], [6.09, 5.8, 12.86], [6.09, 8.7, 12.86], [6.09, 7.05, 14.89], [4.06, 5.8, 14.89], [4.06, 8.7, 14.89], [4.06, 10.34, 16.92], [6.09, 5.8, 16.92], [6.09, 8.7, 16.92], [6.08, 7.05, 18.94], [4.04, 5.81, 18.95], [4.08, 8.7, 18.97], [4.07, 10.3, 21.07], [6.05, 5.79, 20.97], [-1.96, 2.87, 21.07], [6.0, 6.99, 22.93], [4.06, 5.87, 22.95], [4.03, 8.61, 22.89], [-4.04, 13.29, 53.76], [2.21, 5.07, 52.89], [1.48, 13.73, 53.1], [1.94, 7.6, 53.22], [-0.48, 8.05, 52.34], [4.72, 4.25, 52.85], [-1.12, 10.4, 52.88], [3.1, 11.26, 52.43], [0.4, 3.43, 52.55], [-6.03, 13.1, 52.05], [0.29, 17.03, 51.69], [-4.46, 9.3, 51.47], [5.3, 8.0, 51.4], [0.81, 11.07, 51.21], [-1.39, 6.36, 50.64], [2.89, 7.69, 50.6], [-4.02, 6.91, 50.48], [4.19, 3.9, 50.22], [1.48, 15.21, 50.11], [-4.36, 12.95, 49.97], [6.91, 6.7, 49.85], [-0.26, 13.3, 50.38], [2.19, 5.43, 49.38], [1.49, 9.4, 49.22], [-0.73, 8.01, 48.61], [-2.21, 10.17, 48.59], [6.0, 4.62, 48.49], [0.12, 2.5, 48.19], [3.57, 12.24, 47.98], [-5.75, 12.78, 47.73], [-6.43, 10.21, 47.59], [3.93, 5.85, 47.35], [-4.17, 8.88, 47.33], [-0.37, 6.33, 46.72], [4.28, 8.29, 46.71], [-1.49, 10.78, 46.1], [6.71, 7.85, 46.07], [-1.97, 13.36, 45.85], [-4.61, 13.56, 45.69], [0.93, 10.29, 45.45], [3.02, 4.55, 45.24], [7.2, 5.48, 44.94], [-3.32, 9.32, 44.84], [-1.82, 7.14, 44.74], [4.3, 11.27, 44.24], [-0.42, 3.52, 44.07], [1.33, 14.29, 43.68], [4.93, 5.4, 43.6], [-5.29, 12.31, 43.42], [-1.07, 13.47, 43.34], [0.26, 1.15, 43.05], [0.27, 9.83, 43.01], [5.44, 9.43, 42.72], [-0.19, 7.26, 42.64], [2.84, 12.61, 42.46], [3.87, 7.42, 42.4], [-1.73, 11.28, 42.02], [-2.42, 15.17, 41.83], [-4.65, 13.84, 41.32], [1.94, 4.39, 41.23], [2.03, 10.48, 41.13], [-3.86, 8.36, 40.83], [-0.4, 0.7, 40.62], [-1.61, 7.04, 40.37], [-2.29, 4.47, 40.23], [-0.05, 11.7, 40.0], [-0.03, 3.14, 39.97], [-4.34, 12.19, 39.36], [0.3, 14.15, 39.35], [2.66, 5.04, 38.74], [-5.38, 7.91, 38.71], [2.17, 7.62, 38.49], [-0.47, 7.83, 38.33], [5.08, 4.55, 38.09], [-0.96, 10.4, 37.88], [3.23, 11.34, 37.58], [0.82, 3.58, 37.48], [-5.8, 13.0, 37.38], [-7.79, 11.33, 36.88], [-4.4, 9.37, 36.71], [5.47, 8.56, 36.32], [0.95, 11.26, 36.25], [-1.15, 6.58, 36.06], [3.07, 7.73, 35.98], [-3.71, 7.0, 35.69], [4.41, 4.09, 35.65], [1.46, 15.28, 35.36], [-4.16, 13.12, 35.28], [6.98, 6.87, 35.1], [-0.1, 13.27, 35.04], [2.41, 5.55, 34.66], [1.73, 9.44, 34.47], [-0.5, 8.1, 33.96], [-2.03, 10.24, 33.87], [6.17, 4.74, 33.77], [0.28, 2.62, 33.47], [-4.38, 6.56, 33.26], [-5.58, 12.9, 33.01], [-6.26, 10.33, 32.87], [4.1, 5.97, 32.64], [-4.01, 9.0, 32.61], [-0.2, 6.45, 32.0], [4.45, 8.41, 31.99], [-1.32, 10.9, 31.39], [-1.24, 2.17, 31.35], [-1.8, 13.48, 31.13], [-4.44, 13.68, 30.98], [1.1, 10.41, 30.73], [3.19, 4.67, 30.52], [7.36, 5.64, 30.22], [-3.15, 9.46, 30.13], [-1.59, 7.33, 30.07], [-3.57, 5.79, 29.16], [-0.23, 3.66, 29.37], [1.48, 14.22, 29.16], [5.07, 5.53, 28.91], [-5.07, 12.48, 28.71], [-0.98, 13.68, 28.57], [0.52, 1.32, 28.4], [0.44, 10.1, 28.23], [5.61, 9.41, 28.08], [0.08, 7.44, 27.97], [2.25, 13.55, 26.82], [3.96, 7.51, 27.7], [-1.63, 11.45, 27.23], [-2.37, 15.39, 27.12], [-4.56, 13.9, 26.29], [2.23, 4.67, 25.9], [2.2, 10.8, 26.35], [-3.62, 8.64, 25.87], [-0.0, 0.9, 25.91], [-2.29, 6.8, 27.0], [-2.22, 4.51, 25.56], [0.07, 11.87, 25.18], [0.13, 3.45, 25.23], [0.49, 14.51, 25.16]], "largest_force_eV_per_A": 0.079}, "notes_on_the_results": {"warnings": ["The slab of Ga₇Te₁₀ carries a field, by which its levels are put 0.87 eV higher at the interface than in its middle. The values are less sure for that.", "Alone, the slab of Ga₇Te₁₀ has states deep in its gap, as a face that isn't fully reconstructed does. Its bare levels, the dipole and the work may therefore be far from a real surface's, and so may the line-up where the crystals hardly bond.", "The joined cell has next to no gap in r²SCAN, so the offsets depend on how the states there are filled.", "The joined cell has rearranged, moving an atom of Ga in Ga₇Te₁₀ by 1.6 Å, and another search could end elsewhere.", "Alone, the slab of Ga₇Te₁₀ has rearranged, moving an atom of Ga by 1.9 Å. Its bare levels are that slab's, and the work is measured against it."]}, "run_times": ["structure search with the learned potential PET-MAD and D3 (298 atoms): 903 s on 16 vCPUs (AMD EPYC).", "r²SCAN+rVV10 potentials and edges of a bulk crystal in our DFT code, 2 runs (6 to 34 atoms): 4 to 32 s each on 16 vCPUs (AMD EPYC, Intel Xeon).", "HSE06 band edges of a bulk crystal in our DFT code (6 atoms): 8 s on 16 vCPUs (AMD EPYC).", "HSE06 band edges of a bulk crystal in our DFT code (34 atoms): 57 s on 60 vCPUs (AMD EPYC).", "r²SCAN+rVV10 relaxation of a slab in our DFT code (298 atoms): 2,397 s on 60 vCPUs (AMD EPYC).", "r²SCAN+rVV10 single point of a slab in our DFT code (298 atoms): 601 s on 60 vCPUs (AMD EPYC).", "r²SCAN+rVV10 relaxation of a slab in our DFT code, 2 runs (136 to 162 atoms): 363 to 1,849 s each on 16 vCPUs (AMD EPYC, Intel Xeon).", "r²SCAN+rVV10 single point of a slab in our DFT code, 2 runs (136 to 162 atoms): 211 to 396 s each on 16 vCPUs (Intel Xeon).", "r²SCAN+rVV10 relaxation of a slab in our DFT code, with no result as it stopped with an error, 2 runs: 613 to 1,023 s each on 16 vCPUs (AMD EPYC, Intel Xeon).", "r²SCAN+rVV10 single point of a slab in our DFT code, with no result as it stopped with an error, 2 runs: 1,126 to 1,206 s each on 16 vCPUs (AMD EPYC)."]}